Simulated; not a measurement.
{"material": "F-43m CdTe(110) on P4₂/mnm PbO₂(110)", "family": "junctions of semiconductors and insulators", "design": {"substrate": "PbO2", "film": "CdTe", "fit": 1}, "method": "Our DFT code. r²SCAN+rVV10 with PAW at 480 eV and a dipole correction, on two stoichiometric slabs that meet at one interface, in vacuum. A metal's slab is about 12 Å thick, and another's about 18 to 22 Å, or less in the densest crystals. The learned potential PET-MAD, with D3, thins the strained film, relaxes each slab's far face, and searches the placings of a few stored endings. It moves a magnetic metal, and some other magnets, only as a whole, and those thin as a usual metal does. For up to three pairs of endings, DFT then relaxes up to 6 Å on each side of the interface, with the rest of the film rigid, and the same atoms of each slab alone. The values are those of the pair with the highest work of separation less the cost of its two cuts, which is the potential's less what the bare slabs gain in DFT. Band edges are the unstrained bulk crystals' in HSE06, plus spin–orbit shifts from r²SCAN in VASP where an element is as heavy as Cu (in a magnet, only with Se, Br, Te or I). They are lined up by the atoms' potentials in each slab's middle, and followed to the interface along any field there. Where a metal's carriers enter r²SCAN's own bands, they are read just behind the relaxed atoms. The crystals were relaxed once beforehand in VASP's r²SCAN+rVV10, and PET-MAD ranked their faces.", "check_against_measurements": {"summary": "The valence offsets were compared with published measurements on 103 pairs, whatever face was measured, and the conduction offsets on 40, many of them derived from measured gaps. They were 0.91 and 0.93 eV off (root mean square). Half of the valence offsets were within 0.38 eV, but 19 missed by over 1 eV, and the worst by 3.9 eV. Sorted afterwards, those with a face that is said to be made neutral by a partly filled plane, or with a warning of a field, did no better than predicting no change, and those with a gap of over 6 eV were about 1.2 eV off. The work and the dipole are unchecked. About a fifth of the library was added after this comparison: most of its magnets, ordered alloys and semimetals, every crystal of over 24 atoms, and those with Pr, Nd or a noble gas.", "properties": {"valence offset": {"bar": "missed, with a mean error in a change of 0.92 eV, against a bar of 0.35 and 1.76 for predicting no change", "least_change_taken_as_resolved": "0.95 eV"}, "conduction offset": {"bar": "missed, with a mean error in a change of 0.70 eV, against a bar of 0.35 and 1.42 for predicting no change", "least_change_taken_as_resolved": "0.95 eV"}}}, "known_limit": "Our DFT code often warns that a k-mesh, which is shifted off Γ, lacks the crystal's symmetry. For 107 bulk crystals with that warning, the HSE06 gaps were within 0.1 eV of VASP's. Its effect on the slabs is untested.", "no_result": "PbO₂ has no gap in HSE06 with spin–orbit coupling.", "run_times": ["r²SCAN+rVV10 potentials and edges of a bulk crystal in our DFT code, 2 runs (2 to 6 atoms): 4 to 19 s each on 16 vCPUs (AMD EPYC, Intel Xeon).", "HSE06 band edges of a bulk crystal in our DFT code, 2 runs (2 to 6 atoms): 9 s each on 16 vCPUs (AMD EPYC).", "structure search with the learned potential PET-MAD and D3 (228 atoms): 558 s on 16 vCPUs (AMD EPYC)."]}